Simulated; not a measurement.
{"series": "Adsorption of the compounds MMe3 on AlN(10-10), with one OH on each top Al and one H on each top N", "what_changes": "the central atom M", "about": "These values are gathered from the members' own records, and the series may have further members that aren't given here. A pair of members is compared in the methods that have both. The methods disagree on it if two put it in opposite orders, each by more than any stated margin, and it's otherwise too close to tell if one is within that margin. Signs are counted likewise. A percentage is null where the mean size is within the margin. Agreement between methods doesn't show that they're right.", "quantities": [{"quantity": "adsorption energy, in eV", "methods_and_checks": ["Plane-wave PAW DFT, with one adsorbate in a periodic slab's cell. A learned potential proposed the poses, r²SCAN+rVV10 relaxed the best, and the other functionals took its lowest structure, which they relaxed again on metals and left as it was elsewhere, so another form may be lower in them. Each value is for the lowest structure found in which the adsorbate stays whole, counted from the clean slab and the free adsorbate, and is negative for binding. A member that reacted in every start, or in effect in its lowest structure, is missing. Reactions weren't searched for and no barrier was calculated, so a member with no remark on a lower product may be only metastable too. Members can also differ in their cell, as each one's coverage shows, and unlike surfaces in their slab's thickness and in how fully they're ended."], "members": [{"member": "AlMe3", "note": "1.1 per nm²; Al bonded to the surface's O at 1.91 Å; counted from a metastable form of the clean slab; counted from the monomer, though its vapour can be largely dimers; its class is unchecked against measurements", "r²SCAN+rVV10": -1.45, "rev-vdW-DF2": -1.22, "RPBE-D3": -1.15, "HSE06-D3": -1.5, "ωB97M-V": -1.4}, {"member": "GaMe3", "note": "1.1 per nm²; Ga bonded to the surface's O at 2.10 Å; counted from a metastable form of the clean slab; its class is unchecked against measurements", "r²SCAN+rVV10": -0.97, "rev-vdW-DF2": -0.76, "RPBE-D3": -0.7, "HSE06-D3": -1.0, "ωB97M-V": -0.94}, {"member": "InMe3", "note": "1.1 per nm²; In bonded to the surface's O at 2.33 Å; counted from a metastable form of the clean slab; its class is unchecked against measurements", "r²SCAN+rVV10": -1.0, "rev-vdW-DF2": -0.78, "RPBE-D3": -0.72, "HSE06-D3": -1.04, "ωB97M-V": -0.98}], "agreement": {"margin": 0.05, "all methods": {"on_each_member's_sign": {"agree": 3, "disagree": 0}, "on_each_pair's_order": {"agree": 2, "disagree": 0, "too_close_to_tell": 1}}, "rev-vdW-DF2 against r²SCAN+rVV10": {"on_each_member's_sign": {"agree": 3, "disagree": 0}, "on_each_pair's_order": {"agree": 2, "disagree": 0, "too_close_to_tell": 1}, "mean_difference": 0.22, "mean_absolute_difference_as_percent_of_the_mean_size": 19.3, "mean_absolute_difference_in_changes_between_members_as_percent_of_their_mean_size": 4.2}, "RPBE-D3 against r²SCAN+rVV10": {"on_each_member's_sign": {"agree": 3, "disagree": 0}, "on_each_pair's_order": {"agree": 2, "disagree": 0, "too_close_to_tell": 1}, "mean_difference": 0.283, "mean_absolute_difference_as_percent_of_the_mean_size": 24.9, "mean_absolute_difference_in_changes_between_members_as_percent_of_their_mean_size": 6.3}, "HSE06-D3 against r²SCAN+rVV10": {"on_each_member's_sign": {"agree": 3, "disagree": 0}, "on_each_pair's_order": {"agree": 2, "disagree": 0, "too_close_to_tell": 1}, "mean_difference": -0.04, "mean_absolute_difference_as_percent_of_the_mean_size": 3.5, "mean_absolute_difference_in_changes_between_members_as_percent_of_their_mean_size": 4.2}, "ωB97M-V against r²SCAN+rVV10": {"on_each_member's_sign": {"agree": 3, "disagree": 0}, "on_each_pair's_order": {"agree": 2, "disagree": 0, "too_close_to_tell": 1}, "mean_difference": 0.0333, "mean_absolute_difference_as_percent_of_the_mean_size": 2.9, "mean_absolute_difference_in_changes_between_members_as_percent_of_their_mean_size": 6.3}}}]}